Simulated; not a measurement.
{"formula": "Eu2AlH7", "space_group": "C2/c", "property": "magnetic ground state among collinear orders", "method": {"name": "r²SCAN", "program": "dft", "known_error": "On compounds whose moments are Eu's in our tests, it told rightly whether a magnet has a net moment or is an antiferromagnet in 40 of 65, gave a net moment to 25 of the 51 antiferromagnets, and gave moments to all 6 that have no magnetic order. Its competing phases and elements may have used any of our builds. Put on one zero, their energies agreed within 0.13 meV per atom in nine of ten, but about one magnetic run in fifty ended in another state."}, "notes": ["The moments are spins alone, and a site's is that within a sphere whose radius is about 0.4 of its atom's shortest bond.", "A label such as Eu1 counts that element's sites, in the structure's order.", "r²SCAN can make the volume of a compound of divalent Eu 5% too small.", "r²SCAN puts europium's filled 4f states too high, so the real gap may be much wider than r²SCAN's."], "caution": "Some of these results are doubtful; see the notes after them.", "values": {"magnetic_order": "ferromagnetic", "kind_of_order_is_decided_in_this_method": true, "net_moment_μB_per_formula_unit": 14.0, "magnetisation_T": 1.47, "site_moments_μB": {"Eu1": 6.67, "Eu2": 6.63}, "list_of_orders": [{"order": "parallel spins", "energy_meV_per_magnetic_atom": 0}, {"order": "spins opposed in half of the Eu2–Eu2 pairs at 3.83 Å, none of the Eu1–Eu2 pairs at 3.87 Å, none at 3.92 Å and half at 4.12 Å", "energy_meV_per_magnetic_atom": 8.0}, {"order": "spins opposed in none of the Eu2–Eu2 pairs at 3.83 Å, none of the Eu1–Eu2 pairs at 3.87 Å, none at 3.92 Å and all at 4.12 Å", "energy_meV_per_magnetic_atom": 9.4}, {"order": "spins opposed in all of the Eu2–Eu2 pairs at 3.83 Å, none of the Eu1–Eu2 pairs at 3.87 Å, all at 3.92 Å and none at 4.12 Å", "energy_meV_per_magnetic_atom": 11.7}]}, "structure": {"cell": {"a": 13.266, "b": 9.534, "c": 7.785, "beta": 115.54}, "sites": [["Eu", "8f", 0.0937, 0.1733, 0.0193], ["Eu", "8f", 0.1366, 0.4292, 0.4779], ["Al", "8f", 0.1724, 0.1475, 0.6894], ["H", "8f", 0.0596, 0.4001, 0.1285], ["H", "8f", 0.072, 0.0395, 0.702], ["H", "8f", 0.0849, 0.1776, 0.4516], ["H", "8f", 0.0939, 0.2914, 0.7252], ["H", "8f", 0.2323, 0.2391, 0.3333], ["H", "8f", 0.2402, 0.0014, 0.6636], ["H", "8f", 0.2461, 0.3572, 0.0703]], "relaxed_in": "r²SCAN", "starting_structure": "a guess, made by putting other elements into another crystal's structure, and relaxing or resizing it with learned potentials"}, "ground_state": {"method": "r²SCAN", "program": "dft", "energy_above_hull_meV_per_atom": 0}, "notes_on_the_results": {"notes": ["By their coarse meshes of k-points, the list's energies can be several meV off.", "This is the lowest state found from 18 collinear starts. The list's distances and energies, per Eu, are from rougher runs with fewer k-points, on the structure relaxed from parallel spins. With the full k-points, and relaxed only where that promised a gain, the best other state lies 8.0 meV per Eu higher. The list leaves out further states, from +13.0 up."]}}